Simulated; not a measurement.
{"series": "The size of Sb on a site of Ga in crystals with a gap, at the charge +1", "what_changes": "the host", "about": "These values are gathered from the members' own records, and the series may have further members that aren't given here. A pair of members is compared in the methods that have both. The methods disagree on it if two put it in opposite orders, each by more than any stated margin, and it's otherwise too close to tell if one is within that margin. Signs are counted likewise. A percentage is null where the mean size is within the margin. Agreement between methods doesn't show that they're right.", "quantities": [{"quantity": "the relaxation volume with the Fermi level tied to the conduction band's edge, in Å³", "methods_and_checks": ["Plane-wave PAW DFT, from supercells' stresses, with each method on its own lattice. Against measurements, and as a share of their mean size, HSE06 missed the volumes of 12 dopants in Si, Ge, GaAs and diamond by 20% on average, the pressure shifts of 16 levels in Si, Ge, GaAs and InP by 19%, and the traceless dipoles of 6 defects in Si and diamond by 26%, with every clear sign right. Most of those levels' shifts are largely the band's own. No other host was checked, and so no oxide or nitride."], "members": [{"member": "In0.5Ga0.5As ordered in (001) planes", "HSE06": 36.5, "DD-r²SCAN": 36.2, "r²SCAN": 36.1}, {"member": "wurtzite GaN", "HSE06": 16.2, "DD-r²SCAN": 15.3, "r²SCAN": 17.4, "HSEsol": 15.6}, {"member": "zinc-blende GaAs", "HSE06": 36.8, "DD-r²SCAN": 36.6, "r²SCAN": 36.6}, {"member": "zinc-blende GaP", "HSE06": 12.3, "DD-r²SCAN": 12.8, "r²SCAN": 13.1}, {"member": "zinc-blende GaSb", "HSE06": 45.8, "DD-r²SCAN": 45.2, "r²SCAN": 45.2}], "agreement": {"margin": 0.7, "all methods": {"on_each_member's_sign": {"agree": 5, "disagree": 0}, "on_each_pair's_order": {"agree": 9, "disagree": 0, "too_close_to_tell": 1}}, "DD-r²SCAN against HSE06": {"on_each_member's_sign": {"agree": 5, "disagree": 0}, "on_each_pair's_order": {"agree": 9, "disagree": 0, "too_close_to_tell": 1}, "mean_difference": -0.3, "mean_absolute_difference_as_percent_of_the_mean_size": 1.7, "mean_absolute_difference_in_changes_between_members_as_percent_of_their_mean_size": 3.7}, "r²SCAN against HSE06": {"on_each_member's_sign": {"agree": 5, "disagree": 0}, "on_each_pair's_order": {"agree": 9, "disagree": 0, "too_close_to_tell": 1}, "mean_difference": 0.16, "mean_absolute_difference_as_percent_of_the_mean_size": 2.2, "mean_absolute_difference_in_changes_between_members_as_percent_of_their_mean_size": 5.5}}}]}